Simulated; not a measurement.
{"capacitor": "A film of polar (Pca2₁) Hf₀.₅Zr₀.₅O₂ (001), 8 cation planes thick, at the polar bulk's lattice, between W(110) electrodes, polarised upwards, with one added O atom between cation planes 1 and 2", "model": "It's a periodic stack at 0 K, which starts as one domain with abrupt, coherent interfaces, though the search may move their outermost anions. One slab of the electrode joins the film's top to the next image's bottom, which shorts the capacitor. The cell's area is 79.2 Å², each plane has 6 of the film's cations, and the electrodes are strained onto it. The alloy is one ordered arrangement, with the same composition in every layer, so its gap can differ from a random alloy's. Unless a change is named, the film starts stoichiometric, with each face ending in half of a plane of O, one for each outermost cation. Polarisation is counted from the cubic fluorite's, with every O kept between its two planes of cations.", "method": "Plane-wave PAW DFT in VASP 6.6.1 at 520 eV, with 2 irreducible k-points, Gaussian smearing of 0.15 eV and no spin. For each face the learned potential PET-MAD proposed structures, from a basin-hopping search of the registry and the outermost atoms' places, at one orientation of the electrode. Where it found several low ones, they were ranked by three DFT steps each, in a film of 6 cation planes whose middle was held as in the bulk. The whole stack's atoms and its third cell vector were then relaxed in r²SCAN+rVV10, with PET-MAD proposing the steps. Every other method is a single point on that structure. In that relaxed stack PET-MAD tried 24 places for the atom. PET-MAD can miss a charged form or a better site, so a last start was copied from the ion that DFT found in another of our calculations. After three DFT steps the potential's best starts, and then that one, had 1.22 eV and 0.00 eV over the one that was relaxed in r²SCAN+rVV10, as a neutral cell. The defect repeats every 79 Å² (1.3×10¹⁴ cm⁻²), with its nearest image 5.2 Å away. A defect can trade electrons with the electrodes, and a charged one is then a sheet of charge, which can cost more than a dilute one would. The O comes from O₂ at 0 K, with no zero-point energy or correction of the molecule's binding. Where atoms took each other's sites, the defect is given where it ended. The bands' shifts are those of the electrostatic potential at the cations. A barrier is the distance from the Fermi level to the film's band edge, extrapolated to its outermost cations along the straight line of the electrostatic potential at its middle's atoms, whose slope is the field. In a polar (001) fluorite that line is fitted with a tail from each face, which falls to 31% a plane, so its field is the one that the middle would have without the faces' distortions. r²SCAN+rVV10's edges are those of a crystal that repeats the film's middle, on a Γ-centred mesh and without spin–orbit coupling. A layer's offset is null where it lacks a fifth or more of the bulk's anions.", "known_errors": "These energies have no measured values to be checked against. Faces of nearly the same energy can have very different barriers, and the search can miss a lower one. Between HfO₂, Hf₀.₅Zr₀.₅O₂ and ZrO₂ on one electrode, beyond the usual shift between those films, 30% of the barriers differed by over 0.25 eV (14% of their mean), and the worst by 2.5 eV, which can reverse the change on switching. So such a difference may come from the face that was found, and not from the film or electrode.", "numerical_checks": "The relaxation took 6 DFT points, and left a largest force of 0.027 eV/Å. A single point with spin ended with no moment over 0.05 µB.", "doubts": ["Some of these results are doubtful; see the notes after them."], "the_film's_bulk": {"lattice": "stress-free", "atoms_in_its_cell": 12, "that_cell's_r²SCAN+rVV10_edges_A": [5.245, 5.035, 5.057], "angles_deg": [90.0, 90.0, 90.0], "gaps_eV": {"r²SCAN+rVV10": 4.59, "PBEsol": 4.03, "LDA": 3.97, "RPBE": 4.14, "TASK": 5.33, "HSE06": 5.75}, "the_polar_phase's_r²SCAN+rVV10_polarisation_across_the_film_uC_per_cm2": 54.7, "its_PBEsol_optical_permittivity": 5.22}, "the_electrodes": {"crystal": "bcc W", "face": "W(110)", "r²SCAN+rVV10_bulk_a_b_c_A": [3.153, 3.153, 3.153], "principal_strains_to_fit_the_film_percent": [2.1, 0.3], "atomic_planes": 5, "atoms_in_its_first_plane": {"W": 11}}, "energy_to_make_it_eV": {"r²SCAN+rVV10": -2.24, "PBEsol": -2.06, "LDA": -2.39, "RPBE": -1.83, "the_methods_agree_in_sign": "yes", "PBEsol_on_a_finer_k-mesh": -2.06}, "without_the_defect": {"outcome": "It stays polar, with 107% of the bulk's polarisation across its middle.", "r²SCAN+rVV10_barriers_at_the_bottom_and_top_eV": {"for_electrons": [1.56, 2.04], "for_holes": [3.06, 2.58]}, "r²SCAN+rVV10_upward_field_MV_per_cm": 2.7}, "r²SCAN+rVV10_surroundings": {"the_moved_or_added_atom": {"height_above_the_bottom_cation_plane_A": 1.73, "its_nearest_atoms_A": "Hf 2.03; Hf 2.03; Zr 2.22; O 2.35; O 2.35; O 2.57; O 2.60; O 2.69", "Bader_charge_e": -1.26}, "electrons_that_the_electrode's_own_atoms_gain_at_the_bottom_and_top_by_Bader": [-0.56, -0.12], "cation_planes_from_the_bottom": {"height_A": [0.0, 2.54, 5.08, 7.62, 10.14, 12.67, 15.18, 17.68], "cations'_offset_above_their_layer's_anions_A": [null, 0.35, 0.26, 0.28, 0.28, 0.29, 0.29, null], "that_offset_in_the_bulk_A": [0.29, 0.29, 0.29, 0.29, 0.29, 0.29, 0.29, 0.29], "states_at_the_Fermi_level_per_eV_and_cation": [0.075, 0.004, 0.00017, 1.7e-05, 5.6e-05, 0.00066, 0.0093, 0.22], "cations'_mean_Bader_charge_e": [2.5, 2.66, 2.67, 2.67, 2.67, 2.67, 2.66, 2.3], "that_offset_without_the_defect_A": [null, 0.29, 0.31, 0.31, 0.31, 0.32, 0.32, null], "the_defect's_shift_of_the_bands_against_the_Fermi_level_eV": [0.18, 0.31, 0.35, 0.4, 0.31, 0.21, 0.12, -0.01]}}, "r²SCAN+rVV10_structure": {"formula": "O97Hf24Zr24W55", "cell_A": [[5.245, 0.0, 0.0], [0.005, 15.105, 0.0], [-0.442, 3.779, 31.88]], "only_these_atoms_are_printed": "those within 4.5 Å of the defect", "atoms_x_y_z_A": "O 3.34 4.18 -1.31; O 3.91 8.93 -1.31; O 0.71 3.39 -1.24; O 0.49 6.94 -0.63; Zr 2.43 7.78 -0.12; Hf 4.94 5.01 -0.08; Zr 2.36 2.67 0.01; Hf 5.02 10.01 0.16; O 2.96 6.01 0.36; O 3.94 3.57 1.14; O 1.35 4.09 1.19; O 1.23 8.89 1.19; O 3.91 8.63 1.30; O 4.87 5.92 1.73; Zr 2.90 5.19 2.42; Hf 0.14 2.80 2.52; Hf 5.19 7.68 2.69; O 1.77 6.76 3.12; O 3.84 3.80 3.74; O 1.11 9.12 3.77; O 3.72 8.86 3.81; O 1.15 4.14 3.82; O 4.11 6.42 3.89; Zr 2.52 7.58 5.03; Hf 5.01 5.02 5.18; O 0.74 6.68 5.83"}, "notes_on_the_results": {"doubts": ["Atoms near the defect ended up to 1.3 Å from their sites, so the energy includes their moving, and it may be spread over several sites."]}, "run_times": ["r²SCAN+rVV10 relaxation of the film's bulk crystal in VASP (12 atoms): 974 s on 32 vCPUs (AMD EPYC).", "r²SCAN+rVV10, PBEsol, LDA, RPBE, TASK band edges of the film's bulk crystal in VASP (12 atoms): 110 s on 32 vCPUs (AMD EPYC).", "HSE06 band edges of the film's bulk crystal in VASP (12 atoms): 2,856 s on 32 vCPUs (AMD EPYC).", "r²SCAN+rVV10 Berry phases and PBEsol optical permittivity of the film's bulk crystal in VASP (12 atoms): 1,084 s on 32 vCPUs (AMD EPYC).", "r²SCAN+rVV10 relaxation of an electrode's bulk crystal in VASP (2 atoms): 181 s on 16 vCPUs (AMD EPYC).", "r²SCAN+rVV10 relaxation and single points of a molecule in VASP (2 atoms): 313 s on 16 vCPUs (AMD EPYC).", "search for an interface's structure with the learned potential PET-MAD, 2 runs (127 atoms): 578 to 656 s each on 32 vCPUs (Intel Xeon).", "first relaxation of a capacitor with the learned potential PET-MAD, 8 runs (163 to 199 atoms): 20 to 67 s each on 8 vCPUs (AMD EPYC).", "r²SCAN+rVV10 relaxation of a capacitor in VASP, with steps from PET-MAD, 11 runs (163 to 200 atoms): 1,337 to 4,217 s each on 32 vCPUs (AMD EPYC, Intel Xeon).", "search for a defect's site with the learned potential PET-MAD (199 atoms): 106 s on 32 vCPUs (Intel Xeon).", "r²SCAN+rVV10 single point of a capacitor in VASP, with Bader charges by critic2, 2 runs (199 to 200 atoms): 2,117 to 2,313 s each on 32 vCPUs (AMD EPYC).", "PBEsol, LDA, RPBE single points of a capacitor in VASP, 2 runs (199 to 200 atoms): 1,214 to 1,621 s each on 32 vCPUs (AMD EPYC, Intel Xeon).", "PBEsol single point of a capacitor in VASP, 2 runs (199 to 200 atoms): 1,847 to 2,415 s each on 32 vCPUs (AMD EPYC).", "r²SCAN+rVV10 single point of a capacitor with spin in VASP, 2 runs (199 to 200 atoms): 2,469 to 4,139 s each on 32 vCPUs (AMD EPYC).", "tighter r²SCAN+rVV10 single point of a capacitor with spin in VASP (199 atoms): 4,264 s on 32 vCPUs (AMD EPYC).", "TASK single point of a capacitor in VASP (199 atoms): 2,053 s on 32 vCPUs (AMD EPYC).", "r²SCAN+rVV10 band edges and Berry phase of a crystal that repeats the film's middle in VASP (12 atoms): 81 s on 32 vCPUs (AMD EPYC)."]}